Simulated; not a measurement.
{"property": "cleavage with guests", "host": "Ir", "host_structure": "fcc", "plane": "(1 1 1)", "guest": "Li on Ir sites", "coverage": "3.91 per nm², which is 1 in 4 of the plane's own cells", "series": ["The cleavage of fcc Ir on (1 1 1), with guests on Ir sites, 1 in 4 cells", "The cleavage of fcc Ir on (1 1 1), with Li on Ir sites"], "definition": "The guests lie in an ordered sheet at the cut. The work of separation is the energy to part the crystal at a cut, per unit area, and so is the sum of the two new faces' energies. The rigid one moves the two sides apart with no atom relaxed, and the traction is its slope with the opening. The relaxed work's change for each guest is the guest's energy on the new face less that in the crystal, which is the segregation energy in Rice and Wang's theory of embrittlement. A negative one weakens the crystal. The number of guests is fixed, as in a fast fracture, and every cell is neutral. The relaxed work takes them from their lowest form in the crystal to their lowest on a face, and the rigid one parts the crystal as it has relaxed around them. The rigid values are those of one cut. The cut one layer further along, or one that leaves the guests on the other half, can be weaker. Other defects of the same atoms in the crystal, such as an interstitial guest beside a vacancy, weren't searched, and may be lower. The z axis is the plane's normal, so a slab's upper face is (1 1 1).", "method": "r²SCAN in VASP 6.6.1 (a patched build), on 28 sites that are 15.5 Å thick, in a cell of 5.44 × 5.44 Å at 60°, with about 12.5 Å of vacuum once they're apart. The learned potential PET-MAD ranked the plane's cuts, of which r²SCAN's lowest was taken, and searched the clean faces for a reconstruction in this cell. It then relaxed the guest from the faces' outermost Ir sites, and from each sort of Ir site in the crystal, in 22 relaxations. r²SCAN relaxed the lowest forms, and every value and structure here is DFT's. In the crystal the plane's lattice and the cell's lean were held, and its height relaxed on the coarser mesh, so the traction at no opening isn't quite zero. The guest was given no moment of its own in its relaxations. In the guest's relaxations, the host's own atoms were given moments only on a face whose clean form has some. Proposed forms in which a layer peels off, or a whole dense plane of a clean face slides onto other sites, were left out, since in a metastable crystal they begin another phase. The slab's middle, with 4 of its atoms, was held as in the crystal. The rest was relaxed on 25 k-points, and the energy is on 75 k-points, with Methfessel–Paxton smearing of 0.16 eV and, where its faces differ, a dipole correction. A relaxation had that only if the slab has a gap and its two vacuum levels differ by over 1 eV. The closed cell has the same points in the plane, and its cut was opened by lengthening its third vector, with fewer points along that as it opens, which can move the curve's tail by up to 3% of the work. All values are from plane waves to 600 eV and the PAW datasets Ir_sv_GW and Li_sv_GW. Stresses were corrected for the basis's Pulay stress. Moments, parallel on each face, were tried on any d elements among the atoms that lose bonds. A magnetic state is given if it's over 4 meV lower, so where moments are just setting in, a traction can be too high by a few per cent of the peak. PBEsol, RPBE and r²SCAN+rVV10 repeated the key energies, and the traction at r²SCAN's peak, as single points on its structures, strained to their own lattices, but for r²SCAN+rVV10, which is on r²SCAN's. The other functionals had the starting moments of r²SCAN's magnetic states, and tried no others. Bader's charges are from critic2. Neighbours are listed out to 3.32 Å, or to 1.22 times the nearest one's distance if that is more, and gaps are those on the k-mesh. There is no spin–orbit coupling, zero-point motion or temperature.", "known_errors": "On the cases calculated so far, the main method missed its check against published measurements, most of them taken from abstracts or at second hand: against solutes' measured enthalpies of segregation to elements' surfaces, the sign was right in 63 of 69. The size was off by 85% (0.33 eV) at the median of 30, and typically 1.7 times the measured one, and the order was right in 87% of the pairs whose measurements differ by over 30%. In a few tests, a finer k-mesh, a thicker slab or single points in a second code, our DFT code, moved a guest's change in the relaxed work by about 0.01 eV, or under 1% of its cell's work. A harder search of 9 random cases moved none by over 0.01 eV. Those forms are included, but a face, or a guest on a site, may have a lower one too. The changes in the rigid work and the traction depend far more on the guest's form, and on how it lies to the cut: with N in AlN, two equally low forms give the first as 0.0 and −1.0 eV. ", "change_in_the_relaxed_work_eV_per_guest": {"r2SCAN": 0.01, "PBEsol": -0.07, "RPBE": 0.02, "r2SCAN+rVV10": -0.13}, "agreement_on_that_change": "A method is within 0.03 eV of zero, so the sign is unsure. The methods span 0.15 eV, or 261% of their mean size.", "change_in_the_relaxed_work_percent": {"r2SCAN": 0.2, "PBEsol": -0.9, "RPBE": 0.3, "r2SCAN+rVV10": -1.4}, "change_in_the_rigid_work_eV_per_guest": {"r2SCAN": 0.16, "PBEsol": 0.07, "RPBE": 0.13, "r2SCAN+rVV10": 0.02}, "change_in_the_peak_traction_percent": {"r2SCAN": -4.2, "PBEsol": -5.4, "RPBE": -5.1, "r2SCAN+rVV10": -4.6}, "agreement_on_the_traction's_change": "The methods agree on the sign. They span 1.2 percentage points, or 25% of their mean size.", "relaxed_work_of_separation_J_per_m2": {"with_guests": {"r2SCAN": 5.05, "PBEsol": 5.28, "RPBE": 4.16, "r2SCAN+rVV10": 5.82}, "clean": {"r2SCAN": 5.04, "PBEsol": 5.33, "RPBE": 4.15, "r2SCAN+rVV10": 5.9}}, "peak_traction_GPa": {"with_guests": {"r2SCAN": 40.7, "PBEsol": 42.3, "RPBE": 35.4, "r2SCAN+rVV10": 43.0}, "clean": {"r2SCAN": 42.5, "PBEsol": 44.7, "RPBE": 37.3, "r2SCAN+rVV10": 45.1}}, "cut": {"bonds_broken_in_the_cell": "12 Ir–Ir of 2.72 Å", "outermost_atoms": "4 Ir on both faces", "gap_between_its_atomic_planes_ang": 2.22}, "perfect_crystal_r2SCAN": {"space_group": "Fm-3m (225)", "conventional_cell_to_which_the_indices_refer": {"a_ang": 3.843}, "atoms": [{"element": "Ir", "neighbours_ang": "12 Ir at 2.718", "bader_charge_e": 0.0}]}, "guest_in_the_crystal_r2SCAN": {"distance_from_the_cut's_middle_ang": 1.1, "neighbours_ang": "6 Ir at 2.705, 6 Ir at 2.718", "bader_charge_e": 0.86, "expansion_along_the_normal_ang": -0.02, "starts_on_the_coarser_mesh": [{"start": "one of the search's", "ended": "as the one given"}], "structure": {"cell_ang": [[5.435, 0.0, 0.0], [2.718, 4.707, 0.0], [-2.718, -1.569, 15.509]], "atoms_ang": ["Ir 1.359 0.785 1.061", "Ir 2.719 1.570 3.310", "Ir 4.077 2.354 5.532", "Ir 5.436 3.139 7.759", "Ir 6.794 3.923 9.962", "Ir 8.151 4.706 12.200", "Ir 2.715 3.140 1.093", "Ir 4.077 3.921 3.310", "Ir 5.436 4.707 5.534", "Ir 6.794 5.491 7.759", "Ir 8.154 6.276 9.983", "Ir 9.512 7.064 12.200", "Ir 10.871 7.845 14.401", "Ir 4.077 0.781 1.093", "Ir 5.434 1.570 3.310", "Ir 6.794 2.354 5.534", "Ir 8.152 3.139 7.759", "Ir 9.512 3.924 9.983", "Ir 10.874 4.706 12.200", "Ir 12.230 5.492 14.401", "Ir 5.438 3.140 1.093", "Ir 6.794 3.923 3.331", "Ir 8.152 4.707 5.534", "Ir 9.512 5.492 7.761", "Ir 10.870 6.276 9.983", "Ir 12.230 7.061 12.232", "Ir 13.589 7.845 14.401", "Li 9.512 5.492 14.401"]}}, "guest_on_a_face_r2SCAN": {"face": "upper", "height_over_the_host's_outermost_atom_ang": 0.38, "neighbours_ang": "6 Ir at 2.744, 3 Ir at 2.944", "bader_charge_e": 0.87, "work_function_eV": {"upper_face": 5.03, "lower_face": 5.54}, "starts_on_the_coarser_mesh": [{"start": "one of the search's", "ended": "as the one given"}], "structure": {"cell_ang": [[5.435, 0.0, 0.0], [2.718, 4.707, 0.0], [0.0, 0.0, 25.8]], "atoms_ang": ["Ir 1.359 0.784 6.301", "Ir 2.718 1.569 8.462", "Ir 4.077 2.353 10.680", "Ir 5.436 3.138 12.907", "Ir 6.795 3.922 15.104", "Ir 8.167 4.715 17.349", "Ir 2.720 3.137 6.300", "Ir 4.077 3.922 8.462", "Ir 5.434 4.708 10.674", "Ir 6.795 5.491 12.907", "Ir 8.155 6.275 15.136", "Ir 9.512 7.045 17.349", "Ir 10.868 7.847 19.472", "Ir 4.077 0.786 6.300", "Ir 5.435 1.569 8.462", "Ir 6.795 2.351 10.674", "Ir 8.153 3.138 12.907", "Ir 9.512 3.924 15.136", "Ir 10.858 4.715 17.349", "Ir 12.230 5.487 19.472", "Ir 5.434 3.137 6.300", "Ir 6.795 3.922 8.463", "Ir 8.155 4.708 10.674", "Ir 9.512 5.491 12.907", "Ir 10.869 6.275 15.136", "Ir 12.230 7.060 17.366", "Ir 13.592 7.847 19.472", "Li 9.512 5.491 19.850"]}}, "clean_slab_r2SCAN": {"work_function_eV": 5.52, "largest_move_from_the_crystal's_sites_ang": 0.06}, "rigid_opening_with_guests_r2SCAN": {"columns": ["opening_ang", "energy_J_per_m2", "traction_GPa"], "rows": ["0 | 0.0 | 0.37", "0.25 | 0.519 | 34.5", "0.45 | 1.293 | 40.7", "0.65 | 2.095 | 38.4", "0.9 | 2.968 | 31.2", "1.4 | 4.136 | 16.4", "2.2 | 4.898 | 4.9", "apart | 5.214 | –"]}, "rigid_opening_clean_r2SCAN": {"columns": ["opening_ang", "energy_J_per_m2", "traction_GPa"], "rows": ["0 | 0.0 | 0.13", "0.25 | 0.559 | 36.9", "0.45 | 1.374 | 42.5", "0.65 | 2.193 | 38.8", "0.9 | 3.059 | 30.3", "1.4 | 4.162 | 15.0", "2.2 | 4.844 | 4.21", "apart | 5.117 | –"]}, "run_times": ["r²SCAN relaxation of the crystal, in VASP (1 atoms): 229 s on 16 vCPUs (AMD EPYC).", "a search of cuts and their faces on the learned potential PET-MAD (7 atoms): 72 s on 16 vCPUs (Intel Xeon).", "r²SCAN relaxation of a slab, in VASP (7 atoms): 129 s on 16 vCPUs (AMD EPYC).", "r²SCAN trial of moments, in VASP (7 atoms): 237 s on 16 vCPUs (Intel Xeon).", "r²SCAN relaxation of a slab, from a shake, in VASP (7 atoms): 463 s on 16 vCPUs (Intel Xeon).", "a search of faces in a wider cell on the learned potential PET-MAD (28 atoms): 228 s on 16 vCPUs (AMD EPYC).", "r²SCAN relaxation of a slab, in VASP, 2 runs (28 atoms): 318 to 916 s each on 32 vCPUs (AMD EPYC).", "r²SCAN trial of moments, in VASP (28 atoms): 802 s on 32 vCPUs (AMD EPYC).", "r²SCAN relaxation of a slab, from a shake, in VASP (28 atoms): 2,228 s on 32 vCPUs (AMD EPYC).", "a search of a guest's sites on the learned potential PET-MAD (28 atoms): 94 s on 16 vCPUs (AMD EPYC).", "r²SCAN single point of the closed cell, in VASP, 3 runs (28 atoms): 291 to 806 s each on 32 vCPUs (AMD EPYC).", "r²SCAN single point of a slab, in VASP, 4 runs (28 atoms): 867 to 6,442 s each on 32 vCPUs (AMD EPYC, Intel Xeon).", "r²SCAN single point of a partly opened cut, in VASP, 12 runs (28 atoms): 610 to 1,535 s each on 32 vCPUs (AMD EPYC, Intel Xeon).", "PBEsol relaxation of the crystal, in VASP (1 atoms): 30 s on 16 vCPUs (AMD EPYC).", "PBEsol single point of the closed cell, in VASP, 2 runs (28 atoms): 283 to 295 s each on 32 vCPUs (AMD EPYC, Intel Xeon).", "PBEsol single point of a slab, in VASP, 4 runs (28 atoms): 320 to 1,847 s each on 32 vCPUs (AMD EPYC, Intel Xeon).", "PBEsol single point of a partly opened cut, in VASP, 2 runs (28 atoms): 283 to 406 s each on 32 vCPUs (AMD EPYC, Intel Xeon).", "RPBE relaxation of the crystal, in VASP (1 atoms): 33 s on 16 vCPUs (AMD EPYC).", "RPBE single point of the closed cell, in VASP, 2 runs (28 atoms): 279 to 457 s each on 32 vCPUs (AMD EPYC).", "RPBE single point of a slab, in VASP, 4 runs (28 atoms): 313 to 962 s each on 32 vCPUs (AMD EPYC, Intel Xeon).", "RPBE single point of a partly opened cut, in VASP, 2 runs (28 atoms): 377 to 412 s each on 32 vCPUs (AMD EPYC, Intel Xeon).", "r²SCAN+rVV10 single point of the closed cell, in VASP, 2 runs (28 atoms): 389 to 753 s each on 32 vCPUs (AMD EPYC, Intel Xeon).", "r²SCAN+rVV10 single point of a slab, in VASP, 4 runs (28 atoms): 949 to 1,818 s each on 32 vCPUs (AMD EPYC, Intel Xeon).", "r²SCAN+rVV10 single point of a partly opened cut, in VASP, 2 runs (28 atoms): 936 to 1,044 s each on 32 vCPUs (Intel Xeon).", "r²SCAN relaxation of the crystal with its guest, in VASP (28 atoms): 652 s on 32 vCPUs (Intel Xeon)."]}